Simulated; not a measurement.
{"material": "C2/c LaNbO₄(010) on I4₁/amd TbPO₄(110)", "family": "junctions of semiconductors and insulators", "design": {"substrate": "TbPO4", "film": "LaNbO4", "fit": 1}, "method": "One abrupt interface between two stoichiometric slabs in vacuum, at 0 K, with the film strained to the substrate. Each crystal was relaxed beforehand in r²SCAN+rVV10 in VASP. The learned potential PET-MAD ranked its faces and endings, and with D3 chose the arrangement, and but for a ferromagnet set the film's thinning and inner displacements and each slab's far face, which DFT holds as they are. r²SCAN+rVV10 in our DFT code (PAW, 480 eV, dipole correction) relaxed up to 6 Å on each side of the interface, and the same atoms of each slab alone, for up to three pairs of endings. The values are those of the pair with the highest work of separation less what its two cuts cost in the potential. Band edges are those of the unstrained bulk crystals in HSE06, plus any spin–orbit shift from r²SCAN in VASP, lined up by the atoms' potentials in each slab's middle, and followed to the interface along any field there.", "check_against_measurements": {"summary": "The valence offsets were compared with published measurements on 103 pairs, whatever face was measured, and the conduction offsets on 40, many of them derived from measured gaps. They were 0.91 and 0.93 eV off (root mean square). Half of the valence offsets were within 0.38 eV, but 19 missed by over 1 eV, and the worst by 3.9 eV. Sorted afterwards, those with a face that is said to be made neutral by a partly filled plane, or with a warning of a field, did no better than predicting no change, and those with a gap of over 6 eV were about 1.2 eV off. The work and the dipole are unchecked. About a fifth of the library was added after this comparison: most of its magnets, ordered alloys and semimetals, every crystal of over 24 atoms, and those with Pr, Nd or a noble gas.", "properties": {"valence offset": {"bar": "missed, with a mean error in a change of 0.92 eV, against a bar of 0.35 and 1.76 for predicting no change", "least_change_taken_as_resolved": "0.95 eV"}, "conduction offset": {"bar": "missed, with a mean error in a change of 0.70 eV, against a bar of 0.35 and 1.42 for predicting no change", "least_change_taken_as_resolved": "0.95 eV"}}}, "known_limit": "Where our DFT code holds a lanthanide's 4f shell in the core, it uses pslibrary's PAW files with an added f projector. That projector was set by agreement with VASP, so a repeat in VASP isn't wholly independent. Our DFT code often warns that a k-mesh, which is shifted off Γ, lacks the crystal's symmetry. For 107 bulk crystals with that warning, the HSE06 gaps were within 0.1 eV of VASP's. Its effect on the slabs is untested.", "warnings": ["The 4f electrons of Tb are held in the core, as for a trivalent atom.", "Nothing tests whether the two crystals would react, or whether this interface could be grown. Other faces, endings or oxygen contents can give very different values."], "caution": "Some of these results are doubtful; see the notes after them.", "substrate": {"formula": "TbPO4", "space_group": "I4_1/amd", "lattice_lengths_A": [6.882, 6.882, 6.04], "face": "(110)", "cells_in_the_ending": 1, "outer_planes_before_relaxing": "O₂, TbP at 0.9 Å, O₂ at 1.7 Å, O₂ at 2.4 Å", "hse06_gap_eV": 7.91, "spin_orbit_coupling_included": true, "bare_ionisation_energy_eV": 8.93, "bare_electron_affinity_eV": 1.02}, "film": {"formula": "LaNbO4", "space_group": "C2/c", "lattice_lengths_A": [7.321, 11.467, 5.193], "face": "(010)", "cells_in_the_ending": 1, "outer_planes_before_relaxing": "O₂, La at 0.9 Å, Nb at 1.2 Å, O₂ at 2.0 Å", "hse06_gap_eV": 5.26, "spin_orbit_coupling_included": true, "bare_ionisation_energy_eV": 7.9, "bare_electron_affinity_eV": 2.64}, "fit": "2 cells of LaNbO₄(010) on 2 of TbPO₄(110), with [101] along [1-1-1], in 58.8 Å² and 192 atoms; the film is strained by +3.2% and −1.0% in the plane and −0.8% along its normal", "values": {"valence_offset_eV": 0.1, "conduction_offset_eV": -2.54, "work_of_separation_J_per_m2": 1.15, "shortest_distance_across_A": 2.23, "interface_dipole_eV": -0.93, "alignment": "between types I and II, as the two valence edges are nearly level"}, "standard_errors": {}, "definitions": {"valence_offset_eV": "The film's valence edge less the substrate's.", "conduction_offset_eV": "The film's conduction edge less the substrate's.", "work_of_separation_J_per_m2": "The energy to part the interface into two relaxed slabs, with the film still strained.", "shortest_distance_across_A": "The shortest distance between an atom of the substrate and one of the film.", "interface_dipole_eV": "How far joining raises the film's levels against the substrate's, from where a common vacuum level puts them."}, "search": ["the learned potential PET-MAD, with D3's dispersion, relaxed 32 placings, and has a work of separation of 1.13 J/m² for this one", "TbPO₄ ends, before relaxing and in one cell of its face, in O₂, TbP at 0.9 Å, O₂ at 1.7 Å, O₂ at 2.4 Å", "LaNbO₄ ends, before relaxing and in one cell of its face, in O₂, La at 0.9 Å, Nb at 1.2 Å, O₂ at 2.0 Å", "the potential has no spin, and was given Y in place of Tb"], "other_endings": [], "bonding": "shortest distance across 2.23 Å (O–Tb, the film's atom first); contacts within 1.17 times their covalent radii and 0.7 Å of both atoms' shortest: O–Tb 6.8 per nm² at 2.23–2.36 Å, Nb–O 1.7 per nm² at 2.30 Å, La–O 5.1 per nm² at 2.51–2.59 Å, La–P 1.7 per nm² at 3.10 Å", "structure": {"cell_A": [[5.727, 0.0, 0.0], [0.642, 10.264, 0.0], [0.0, 0.0, 56.0]], "symbols": "O O Tb P O O O O Tb P O O O O Tb P O O O O Tb P O O O O Tb P O O O O Tb P O O O O Tb P O O O O Tb P O O O O Tb P O O O O Tb P O O O O Tb P O O O O Tb P O O O O Tb P O O O O Tb P O O O O Tb P O O O O Tb P O O O O La Nb O O O O Nb La O O O O La Nb O O O O Nb La O O O O La Nb O O O O Nb La O O O O La Nb O O O O Nb La O O O O La Nb O O O O Nb La O O O O La Nb O O O O Nb La O O O O La Nb O O O O Nb La O O O O La Nb O O O O Nb La O O", "substrate_atoms": 96, "positions_from_the_learned_potential_A": [[4.51, 1.26, 7.25], [4.41, 3.86, 7.24], [3.5, 10.26, 8.25], [4.46, 2.56, 8.05], [3.18, 2.29, 8.94], [5.73, 2.85, 8.95], [1.24, 0.35, 9.75], [1.94, 4.79, 9.76], [1.59, 2.57, 10.57], [5.73, 0.0, 10.6], [5.52, 1.27, 11.44], [3.39, 3.87, 11.44], [0.53, 3.87, 12.15], [2.65, 1.26, 12.15], [4.46, 2.57, 13.01], [2.86, 0.0, 13.01], [4.82, 4.77, 13.86], [4.09, 0.36, 13.86], [2.82, 2.93, 14.59], [0.36, 2.2, 14.59], [0.0, 0.0, 15.44], [1.59, 2.57, 15.44], [1.37, 3.83, 16.29], [1.81, 1.3, 16.29], [4.68, 1.3, 17.02], [4.24, 3.83, 17.02], [2.86, 0.0, 17.87], [4.46, 2.57, 17.87], [3.23, 2.2, 18.73], [5.68, 2.93, 18.73], [1.23, 0.36, 19.46], [1.96, 4.77, 19.46], [1.59, 2.57, 20.31], [0.0, 0.0, 20.31], [5.51, 1.26, 21.16], [3.41, 3.86, 21.14], [0.58, 3.87, 21.87], [2.63, 1.24, 21.86], [4.45, 2.57, 22.68], [2.82, 0.01, 22.75], [4.82, 4.75, 23.53], [4.04, 0.41, 23.61], [2.79, 2.92, 24.19], [0.29, 2.3, 24.35], [5.59, 0.1, 25.21], [1.6, 2.58, 25.11], [1.63, 3.77, 26.1], [1.8, 1.32, 25.97], [1.97, 6.39, 7.25], [1.87, 9.0, 7.24], [6.04, 5.13, 8.25], [1.91, 7.7, 8.05], [0.64, 7.42, 8.94], [3.18, 7.98, 8.95], [4.43, 5.48, 9.75], [5.12, 9.92, 9.76], [4.78, 7.7, 10.57], [3.18, 5.13, 10.6], [2.98, 6.4, 11.44], [0.85, 9.0, 11.44], [3.72, 9.0, 12.15], [5.84, 6.4, 12.15], [1.91, 7.7, 13.01], [0.32, 5.13, 13.01], [2.28, 9.9, 13.86], [1.55, 5.49, 13.86], [6.0, 8.06, 14.59], [3.55, 7.34, 14.59], [3.18, 5.13, 15.44], [4.78, 7.7, 15.44], [4.56, 8.96, 16.29], [5.0, 6.44, 16.29], [2.13, 6.44, 17.02], [1.69, 8.96, 17.02], [0.32, 5.13, 17.87], [1.91, 7.7, 17.87], [0.69, 7.34, 18.73], [3.14, 8.06, 18.73], [4.41, 5.49, 19.46], [5.14, 9.9, 19.46], [4.78, 7.7, 20.31], [3.18, 5.13, 20.31], [2.98, 6.39, 21.18], [0.86, 9.0, 21.17], [3.71, 8.98, 21.94], [5.86, 6.4, 21.89], [1.91, 7.7, 22.78], [0.35, 5.13, 22.73], [2.23, 9.92, 23.6], [1.55, 5.5, 23.63], [5.97, 8.19, 24.34], [3.55, 7.21, 24.36], [3.32, 5.04, 25.14], [4.79, 7.68, 25.2], [4.33, 8.83, 26.09], [5.23, 6.43, 25.97], [1.33, 1.04, 48.75], [4.1, 9.25, 48.76], [5.74, 7.71, 47.87], [2.39, 0.01, 47.68], [1.68, 9.11, 46.89], [3.75, 1.17, 46.89], [4.31, 8.78, 46.05], [1.44, 6.64, 46.05], [2.87, 7.71, 45.32], [5.25, 0.01, 44.97], [3.64, 6.48, 44.15], [2.1, 8.95, 44.16], [4.96, 8.94, 43.12], [0.78, 6.49, 43.12], [2.39, 0.01, 42.27], [5.74, 7.71, 41.96], [4.34, 6.66, 41.16], [1.4, 8.76, 41.16], [0.92, 1.06, 40.41], [4.5, 9.23, 40.41], [5.25, 0.01, 39.61], [2.87, 7.71, 39.3], [0.94, 9.05, 38.45], [4.48, 1.24, 38.45], [1.62, 1.24, 37.43], [3.8, 9.05, 37.43], [5.74, 7.71, 36.58], [2.39, 0.01, 36.27], [1.64, 9.23, 35.47], [3.79, 1.06, 35.47], [4.26, 8.76, 34.72], [1.48, 6.66, 34.72], [2.87, 7.71, 33.92], [5.25, 0.01, 33.61], [3.65, 6.49, 32.76], [2.1, 8.93, 32.76], [4.96, 8.89, 31.72], [0.66, 6.4, 31.54], [3.06, 10.26, 30.94], [5.58, 7.65, 30.43], [3.95, 6.8, 29.78], [1.3, 8.8, 29.78], [1.13, 1.05, 29.06], [4.49, 9.24, 29.08], [5.31, 0.09, 28.44], [2.7, 8.01, 27.94], [1.09, 9.35, 27.09], [4.57, 1.11, 27.08], [1.65, 6.17, 48.75], [3.78, 4.12, 48.76], [5.41, 2.58, 47.87], [2.71, 5.14, 47.68], [1.36, 3.98, 46.89], [4.07, 6.3, 46.89], [3.99, 3.65, 46.05], [1.11, 1.51, 46.05], [2.55, 2.58, 45.32], [5.57, 5.14, 44.97], [3.32, 1.34, 44.15], [1.78, 3.81, 44.16], [4.64, 3.8, 43.12], [0.46, 1.35, 43.12], [2.71, 5.14, 42.27], [5.41, 2.58, 41.96], [4.02, 1.53, 41.16], [1.08, 3.63, 41.16], [1.24, 6.19, 40.41], [4.18, 4.09, 40.41], [5.57, 5.14, 39.61], [2.55, 2.58, 39.3], [0.62, 3.92, 38.45], [4.8, 6.37, 38.45], [1.94, 6.37, 37.43], [3.48, 3.92, 37.43], [5.41, 2.58, 36.58], [2.71, 5.14, 36.27], [1.31, 4.1, 35.47], [4.11, 6.19, 35.47], [3.94, 3.63, 34.72], [1.16, 1.53, 34.72], [2.55, 2.58, 33.92], [5.57, 5.14, 33.61], [3.32, 1.36, 32.76], [1.78, 3.8, 32.76], [4.69, 3.79, 31.83], [0.5, 1.36, 31.78], [2.7, 5.14, 30.92], [5.54, 2.66, 30.63], [4.23, 1.49, 29.77], [1.28, 3.55, 29.83], [0.54, 6.42, 28.65], [4.26, 4.1, 29.29], [4.83, 5.32, 27.94], [2.8, 2.54, 27.97], [4.65, 3.94, 26.7], [3.11, 5.87, 27.35]], "relaxed_positions_A": [[4.51, 1.26, 7.25], [4.41, 3.86, 7.24], [3.5, 10.26, 8.25], [4.46, 2.56, 8.05], [3.18, 2.29, 8.94], [5.73, 2.85, 8.95], [1.24, 0.35, 9.75], [1.94, 4.79, 9.76], [1.59, 2.57, 10.57], [5.73, 0.0, 10.6], [5.52, 1.27, 11.44], [3.39, 3.87, 11.44], [0.53, 3.87, 12.15], [2.65, 1.26, 12.15], [4.46, 2.57, 13.01], [2.86, 0.0, 13.01], [4.82, 4.77, 13.86], [4.09, 0.36, 13.86], [2.82, 2.93, 14.59], [0.36, 2.2, 14.59], [0.0, 0.0, 15.44], [1.59, 2.57, 15.44], [1.37, 3.83, 16.29], [1.81, 1.3, 16.29], [4.68, 1.3, 17.02], [4.24, 3.83, 17.02], [2.86, 0.0, 17.87], [4.46, 2.57, 17.87], [3.23, 2.2, 18.73], [5.68, 2.93, 18.73], [1.23, 0.36, 19.46], [1.96, 4.77, 19.46], [1.59, 2.57, 20.31], [0.0, 0.0, 20.31], [5.51, 1.26, 21.16], [3.41, 3.86, 21.14], [0.58, 3.87, 21.88], [2.62, 1.24, 21.86], [4.45, 2.57, 22.7], [2.81, 0.01, 22.76], [4.82, 4.75, 23.55], [4.03, 0.41, 23.62], [2.78, 2.92, 24.21], [0.29, 2.3, 24.39], [5.58, 0.11, 25.23], [1.6, 2.57, 25.15], [1.63, 3.76, 26.15], [1.82, 1.31, 26.0], [1.97, 6.39, 7.25], [1.87, 9.0, 7.24], [6.04, 5.13, 8.25], [1.91, 7.7, 8.05], [0.64, 7.42, 8.94], [3.18, 7.98, 8.95], [4.43, 5.48, 9.75], [5.12, 9.92, 9.76], [4.78, 7.7, 10.57], [3.18, 5.13, 10.6], [2.98, 6.4, 11.44], [0.85, 9.0, 11.44], [3.72, 9.0, 12.15], [5.84, 6.4, 12.15], [1.91, 7.7, 13.01], [0.32, 5.13, 13.01], [2.28, 9.9, 13.86], [1.55, 5.49, 13.86], [6.0, 8.06, 14.59], [3.55, 7.34, 14.59], [3.18, 5.13, 15.44], [4.78, 7.7, 15.44], [4.56, 8.96, 16.29], [5.0, 6.44, 16.29], [2.13, 6.44, 17.02], [1.69, 8.96, 17.02], [0.32, 5.13, 17.87], [1.91, 7.7, 17.87], [0.69, 7.34, 18.73], [3.14, 8.06, 18.73], [4.41, 5.49, 19.46], [5.14, 9.9, 19.46], [4.78, 7.7, 20.31], [3.18, 5.13, 20.31], [2.97, 6.39, 21.17], [0.86, 9.0, 21.16], [3.71, 8.99, 21.95], [5.86, 6.4, 21.9], [1.91, 7.7, 22.79], [0.35, 5.13, 22.74], [2.22, 9.93, 23.61], [1.55, 5.5, 23.64], [5.97, 8.19, 24.36], [3.56, 7.21, 24.38], [3.31, 5.04, 25.18], [4.79, 7.68, 25.22], [4.33, 8.84, 26.1], [5.23, 6.44, 26.01], [1.35, 1.03, 48.8], [4.11, 9.24, 48.8], [5.75, 7.7, 47.92], [2.41, -0.0, 47.73], [1.7, 9.1, 46.94], [3.76, 1.16, 46.94], [4.32, 8.76, 46.1], [1.45, 6.63, 46.1], [2.89, 7.7, 45.37], [5.27, -0.0, 45.02], [3.65, 6.46, 44.2], [2.12, 8.93, 44.21], [4.98, 8.92, 43.17], [0.8, 6.47, 43.17], [2.41, -0.0, 42.32], [5.75, 7.7, 42.01], [4.36, 6.65, 41.2], [1.42, 8.74, 41.2], [0.94, 1.05, 40.46], [4.52, 9.21, 40.46], [5.27, -0.0, 39.66], [2.89, 7.69, 39.35], [0.96, 9.04, 38.49], [4.5, 1.22, 38.5], [1.64, 1.22, 37.48], [3.82, 9.04, 37.48], [5.75, 7.7, 36.63], [2.41, -0.0, 36.32], [1.65, 9.21, 35.52], [3.8, 1.05, 35.52], [4.28, 8.75, 34.77], [1.49, 6.65, 34.77], [2.89, 7.69, 33.97], [5.27, -0.0, 33.66], [3.66, 6.47, 32.81], [2.12, 8.92, 32.81], [4.97, 8.87, 31.75], [0.68, 6.39, 31.57], [3.07, 10.26, 30.98], [5.59, 7.65, 30.46], [3.97, 6.78, 29.79], [1.31, 8.81, 29.81], [1.14, 1.05, 29.1], [4.5, 9.23, 29.11], [5.32, 0.08, 28.48], [2.72, 8.02, 27.96], [1.08, 9.33, 27.12], [4.58, 1.1, 27.12], [1.67, 6.16, 48.8], [3.79, 4.1, 48.8], [5.43, 2.56, 47.92], [2.73, 5.13, 47.73], [1.38, 3.97, 46.94], [4.08, 6.29, 46.94], [4.0, 3.63, 46.1], [1.13, 1.49, 46.1], [2.57, 2.56, 45.37], [5.59, 5.13, 45.02], [3.33, 1.33, 44.2], [1.8, 3.8, 44.21], [4.66, 3.79, 43.17], [0.48, 1.34, 43.17], [2.73, 5.13, 42.32], [5.43, 2.56, 42.01], [4.03, 1.52, 41.2], [1.1, 3.61, 41.2], [1.26, 6.18, 40.46], [4.2, 4.08, 40.46], [5.59, 5.13, 39.66], [2.56, 2.56, 39.35], [0.64, 3.91, 38.49], [4.82, 6.35, 38.5], [1.96, 6.36, 37.48], [3.5, 3.91, 37.48], [5.43, 2.56, 36.63], [2.73, 5.13, 36.32], [1.33, 4.08, 35.52], [4.12, 6.18, 35.52], [3.96, 3.61, 34.77], [1.17, 1.51, 34.77], [2.57, 2.56, 33.97], [5.59, 5.13, 33.66], [3.34, 1.34, 32.81], [1.8, 3.79, 32.81], [4.7, 3.78, 31.87], [0.51, 1.35, 31.81], [2.73, 5.12, 30.96], [5.56, 2.65, 30.66], [4.24, 1.47, 29.81], [1.29, 3.54, 29.87], [0.55, 6.42, 28.68], [4.28, 4.08, 29.32], [4.83, 5.33, 27.98], [2.82, 2.54, 27.99], [4.66, 3.96, 26.74], [3.1, 5.87, 27.38]], "largest_force_eV_per_A": 0.06}, "notes_on_the_results": {"warnings": ["The interface has rearranged, moving an atom of O in LaNbO₄ by 1.8 Å. The work includes that, and another search could end elsewhere."]}, "run_times": ["structure search with the learned potential PET-MAD and D3 (192 atoms): 583 s on 16 vCPUs (AMD EPYC).", "r²SCAN+rVV10 potentials and edges of a bulk crystal in our DFT code, 2 runs (12 atoms): 5 to 7 s each on 16 vCPUs (AMD EPYC).", "HSE06 band edges of a bulk crystal in our DFT code (12 atoms): 36 s on 16 vCPUs (AMD EPYC).", "HSE06 band edges of a bulk crystal in our DFT code (12 atoms): 18 s on 16 vCPUs (Intel Xeon).", "r²SCAN+rVV10 relaxation of a slab in our DFT code, 3 runs (96 to 192 atoms): 69 to 407 s each on 16 vCPUs (AMD EPYC, Intel Xeon).", "r²SCAN+rVV10 single point of a slab in our DFT code, 3 runs (96 to 192 atoms): 39 to 227 s each on 16 vCPUs (AMD EPYC, Intel Xeon)."]}